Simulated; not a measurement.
{"series": "Adsorption of compounds of Al on Ru(0001), with a quarter layer of O in hcp hollows (2×2)", "what_changes": "the ligands", "about": "These values are gathered from the members' own records, and the series may have further members that aren't given here. A pair of members is compared in the methods that have both. The methods disagree on it if two put it in opposite orders, each by more than any stated margin, and it's otherwise too close to tell if one is within that margin. Signs are counted likewise. A percentage is null where the mean size is within the margin. Agreement between methods doesn't show that they're right.", "quantities": [{"quantity": "adsorption energy, in eV", "methods_and_checks": ["Plane-wave PAW DFT, with one adsorbate in a periodic slab's cell. A learned potential proposed the poses, r²SCAN+rVV10 relaxed the best, and the other functionals took its lowest structure, which they relaxed again on metals and left as it was elsewhere, so another form may be lower in them. Each value is for the lowest structure found in which the adsorbate stays whole, counted from the clean slab and the free adsorbate, and is negative for binding. A member that reacted in every start, or in effect in its lowest structure, is missing. Reactions weren't searched for and no barrier was calculated, so a member with no remark on a lower product may be only metastable too. Members can also differ in their cell, as each one's coverage shows, and unlike surfaces in their slab's thickness and in how fully they're ended."], "members": [{"member": "AlCl3", "note": "1.0 per nm²; Al bonded to the surface's O at 1.79 Å; counted from the monomer, though its vapour can be largely dimers; its class is unchecked against measurements", "r²SCAN+rVV10": -2.55, "rev-vdW-DF2": -2.2, "vdW-DF2": -1.96}, {"member": "AlMeCl2", "note": "1.0 per nm²; Al bonded to the surface's O at 1.77 Å; counted from the monomer, though its vapour can be largely dimers; its class is unchecked against measurements", "r²SCAN+rVV10": -2.49, "rev-vdW-DF2": -2.14, "vdW-DF2": -1.85}, {"member": "AlHMe2", "note": "1.0 per nm²; H bonded to the surface's Ru at 1.67 Å, with 1 Al–H bond much stretched; counted from the monomer, though its vapour can be largely dimers; the search also met a lower product of a reaction, at -3.25 eV in r²SCAN+rVV10; its class is unchecked against measurements; its own record has a doubt", "r²SCAN+rVV10": -2.85, "rev-vdW-DF2": -2.53, "vdW-DF2": -2.01}, {"member": "AlMe2Cl", "note": "1.0 per nm²; Cl bonded to the surface's Ru at 2.45 Å; counted from the monomer, though its vapour can be largely dimers; its class is unchecked against measurements", "r²SCAN+rVV10": -2.34, "rev-vdW-DF2": -2.03, "vdW-DF2": -1.75}, {"member": "AlMe3", "note": "1.0 per nm²; Al bonded to the surface's Ru at 2.61 Å, with 1 Al–C bond much stretched; counted from the monomer, though its vapour can be largely dimers; the search also met a lower product of a reaction, at -2.34 eV in r²SCAN+rVV10; its class is unchecked against measurements; its own record has a doubt", "r²SCAN+rVV10": -1.83}, {"member": "AlH3(NMe3)", "note": "1.0 per nm²; H bonded to the surface's Ru at 1.68 Å; the search also met a lower product of a reaction, at -4.21 eV in r²SCAN+rVV10; its class is unchecked against measurements", "r²SCAN+rVV10": -2.25, "rev-vdW-DF2": -1.99, "vdW-DF2": -1.49}, {"member": "AlMe2(OiPr)", "note": "1.0 per nm²; Al bonded to the surface's O at 1.86 Å; counted from the monomer, though its vapour can be largely dimers; its class is unchecked against measurements", "r²SCAN+rVV10": -2.53, "rev-vdW-DF2": -2.15, "vdW-DF2": -1.87}, {"member": "AlEt3", "note": "1.0 per nm²; Al bonded to the surface's O at 1.87 Å; counted from the monomer, though its vapour can be largely dimers; its class is unchecked against measurements", "r²SCAN+rVV10": -2.59, "rev-vdW-DF2": -2.15, "vdW-DF2": -1.74}, {"member": "Al(NMe2)3", "note": "1.0 per nm²; Al bonded to the surface's O at 1.81 Å; counted from the monomer, though its vapour can be largely dimers; its class is unchecked against measurements", "r²SCAN+rVV10": -3.31, "rev-vdW-DF2": -2.89, "vdW-DF2": -2.24}], "agreement": {"margin": 0.05, "all methods": {"on_each_member's_sign": {"agree": 8, "disagree": 0}, "on_each_pair's_order": {"agree": 20, "disagree": 2, "too_close_to_tell": 6}}, "rev-vdW-DF2 against r²SCAN+rVV10": {"on_each_member's_sign": {"agree": 8, "disagree": 0}, "on_each_pair's_order": {"agree": 22, "disagree": 0, "too_close_to_tell": 6}, "mean_difference": 0.354, "mean_absolute_difference_as_percent_of_the_mean_size": 13.5, "mean_absolute_difference_in_changes_between_members_as_percent_of_their_mean_size": 19.3}, "vdW-DF2 against r²SCAN+rVV10": {"on_each_member's_sign": {"agree": 8, "disagree": 0}, "on_each_pair's_order": {"agree": 21, "disagree": 2, "too_close_to_tell": 5}, "mean_difference": 0.75, "mean_absolute_difference_as_percent_of_the_mean_size": 28.7, "mean_absolute_difference_in_changes_between_members_as_percent_of_their_mean_size": 52.1}}}]}